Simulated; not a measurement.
{"formula": "LiAgF5", "space_group": "I-4", "property": "Bader charges", "method": {"name": "r²SCAN, with Bader's analysis of the density", "program": "our DFT code", "known_error": "In our tests on over 100 crystals, our DFT code's and VASP's mean charges of an element differed by 0.01 e in the median, and by about 0.3 e at most, in perchlorates, where our DFT code's match a calculation with all the electrons."}, "notes": ["A Bader charge is not an oxidation state: in a salt it's usually smaller, and in an alloy it also counts how the atoms share the space.", "Our own script averages the atoms' charges, and gives any maximum of the density on a bond between two like atoms of a non-metal or metalloid to those atoms.", "Electrons between the atoms, as in an electride, count as an atom's unless the density has a maximum there."], "caution": "The crystal's structure or ground state is in some doubt; see the notes after the results.", "structure": {"cell": {"a": 6.558, "c": 4.134}, "sites": [["Li", "2a", 0, 0, 0], ["Ag", "2c", 0, 0.5, 0.25], ["F", "2d", 0, 0.5, 0.75], ["F", "8g", 0.0843, 0.221, 0.2557]], "relaxed_in": "r²SCAN", "starting_structure": "a guess, made by putting other elements into another crystal's structure, and relaxing or resizing it with learned potentials"}, "values": {"mean_charges_e": {"Li": 0.92, "Ag": 1.84, "F": -0.55}, "mean_basin_volumes_Å3": {"Li": 3.2, "Ag": 10.7, "F": 15.0}}, "ground_state": {"method": "r²SCAN", "program": "our DFT code", "energy_above_hull_meV_per_atom": 7, "magnetic_order": "none"}, "notes_on_the_results": {"notes": ["The remaining notes are on the crystal's structure and ground state.", "The crystal's relaxation began in space group P1 with 7 atoms in the primitive cell, and ended within 0.03 Å of the higher symmetry of space group I-4.", "Learned potentials relaxed some other structures of this formula and put them higher, and DFT didn't calculate them, so one may still be lower.", "By the formula's charges, there are holes on its Ag or its anions, which r²SCAN may spread too far. So the real crystal may have moments or a gap, as most other salts with such holes do in our calculations."]}, "run_times": {"this_property": ["Our DFT code, r²SCAN single point with Bader charges (7 atoms, 1,080 k-points): 13 s on 16 vCPUs (Intel Xeon)."]}}